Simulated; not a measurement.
{"formula": "La5In2Bi2", "space_group": "Cmce", "property": "Bader charges", "method": {"name": "r²SCAN+rVV10, with Bader's analysis of the density", "program": "our DFT code", "known_error": "In our tests on over 100 crystals, our DFT code's and VASP's mean charges of an element differed by 0.01 e in the median, and by about 0.3 e at most, in perchlorates, where our DFT code's match a calculation with all the electrons."}, "notes": ["Sites are numbered by element in the order of the structure's list, and are given only where an element's atoms differ by 0.05 e or more.", "A Bader charge is not an oxidation state: in a salt it's usually smaller, and in an alloy it also counts how the atoms share the space.", "Our own script averages the atoms' charges, and gives any maximum of the density on a bond between two like atoms of a non-metal or metalloid to those atoms.", "Electrons between the atoms, as in an electride, count as an atom's unless the density has a maximum there.", "The values leave out spin–orbit coupling."], "caution": "The crystal's structure or ground state is in some doubt; see the notes after the results.", "structure": {"cell": {"a": 16.506, "b": 8.635, "c": 8.637}, "sites": [["La", "4a", 0, 0, 0], ["La", "16g", 0.1367, 0.1744, 0.3299], ["In", "8f", 0, 0.1221, 0.6215], ["Bi", "8d", 0.2042, 0, 0]], "relaxed_in": "r²SCAN+rVV10", "starting_structure": "a guess, made by putting other elements into a known structure and scaling its cell"}, "values": {"mean_charges_e": {"La": 1.33, "In": -1.67, "Bi": -1.65}, "charges_of_unlike_sites_e": {"La1": 1.23, "La2": 1.35}, "mean_basin_volumes_Å3": {"La": 27.0, "In": 39.7, "Bi": 46.6}}, "ground_state": {"method": "r²SCAN+rVV10", "program": "our DFT code", "energy_above_hull_meV_per_atom": 0, "magnetic_order": "ferromagnetic", "kind_of_order_is_decided_in_this_method": false}, "notes_on_the_results": {"notes": ["The remaining notes are on the crystal's structure and ground state.", "The magnetic order is undecided, since a rougher run with opposed spins, which are slight within the atomic spheres, ended near or below parallel spins and wasn't followed up. DFT often gives a metal weak moments that the real one lacks, so this one's may not be real."]}, "run_times": {"this_property": ["Our DFT code, r²SCAN+rVV10 single point with Bader charges (18 atoms, 144 k-points, spin-polarised): 2.4 min on 16 vCPUs (Intel Xeon)."]}}